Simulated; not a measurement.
{"formula": "FrPO2N2H4", "space_group": "P4_32_12", "property": "orbital make-up of the electronic states", "method": {"name": "r²SCAN, with Löwdin's projections of the states", "program": "our DFT code", "known_error": "In our tests on 61 crystals, our DFT code and VASP agreed within 0.05 eV on a centre and 1 point on a share nine times in ten, but another choice of orbitals often changes a share by 10 to 60% of itself, and typically moves a centre by 0.1 eV, or by 0.3 for an early metal's d and 0.7 for a metal's p."}, "notes": ["Our DFT code projects the states on free atoms' orbitals, made orthogonal by Löwdin's method, and our own script averages over energy, so counts and shares are approximate.", "A shell's centre is the mean energy of the middle 80% of its filled states, over all its element's atoms, and its marks are the means around their 10% and 90% points. Its count includes its share of the bonds, so a formally empty shell has one too.", "What a shell has below the lowest energy that is counted, as in the 2s bands of N, O and F, is left out, so its count can be short.", "Energies are from the valence-band top, and states are counted down to −12 eV. A shell may have gaps between its marks, so its centre is a mean and needn't be a level. Weight in a distant band can pull a mark far out, and the centre too.", "The shares of the highest filled and the lowest empty state are means over any states that are degenerate with them. Those within 0.3 eV can differ, since a flatter band nearby can outweigh that state.", "The values leave out spin–orbit coupling.", "The remaining notes are on the crystal's structure and ground state.", "Nearly all the compounds of Fr from which the hull is built are copies of like elements' compounds, so a missing competing phase is likelier than usual.", "The gap in r²SCAN is typically 20 to 30% too narrow, by our tests."], "caution": "Some of these results are doubtful; see the notes after them.", "values": {"filled_shells": {"P 3p": {"electrons_per_atom": 1.3, "centre_eV": -5.32, "lower_mark_eV": -7.3, "upper_mark_eV": -2.5}, "O 2p": {"electrons_per_atom": 5.1, "centre_eV": -2.01, "lower_mark_eV": -5.1, "upper_mark_eV": -0.8}, "N 2p": {"electrons_per_atom": 4.4, "centre_eV": -4.22, "lower_mark_eV": -7.6, "upper_mark_eV": -0.3}, "H 1s": {"electrons_per_atom": 0.5, "centre_eV": -6.63, "lower_mark_eV": -7.8, "upper_mark_eV": -3.9}}, "shares_within_0.3_eV_of_the_valence_band_top_percent": {"N 2p": 82, "O 2p": 13, "the rest": 4}, "shares_within_0.3_eV_of_the_conduction_band_bottom_percent": {"H 1s": 9, "N 2p": 1, "O 2p": 1, "the rest": 89}, "shares_of_the_highest_filled_state_percent": {"N 2p": 81, "O 2p": 15, "the rest": 4}, "shares_of_the_lowest_empty_state_percent": {"H 1s": 9, "the rest": 91}}, "structure": {"cell": {"a": 5.707, "c": 15.596}, "sites": [["Fr", "4a", 0.1467, 0.1467, 0], ["P", "4a", 0.6053, 0.6053, 0], ["O", "8b", 0.1503, 0.128, 0.2082], ["N", "8b", 0.1395, 0.6922, 0.1718], ["H", "8b", 0.0219, 0.3677, 0.4409], ["H", "8b", 0.2112, 0.2184, 0.6129]], "relaxed_in": "r²SCAN", "starting_structure": "a guess, made by putting other elements into another crystal's structure, with its cell estimated from like compounds, by learned potentials and a fit to DFT's volumes"}, "ground_state": {"method": "r²SCAN", "program": "our DFT code", "energy_above_hull_meV_per_atom": 0, "magnetic_order": "none"}, "notes_on_the_results": {"notes": ["The rest of the states lies in shells that aren't named, such as most elements' outer s, or in no orbital, as between the atoms. At the conduction-band bottom it is so large that the named shells are a poor description. Most metals' empty p shells aren't projected on, so their neighbours' counts and shares take in part of that weight."]}, "run_times": {"this_property": ["Our DFT code, r²SCAN single point with density of states (40 atoms, 75 k-points, 400-point k-mesh for the density of states): 1.9 min on 16 vCPUs (Intel Xeon)."]}}